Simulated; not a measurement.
{"series": "Selective deposition: Zr(NMe₂)₄ [tetrakis(dimethylamido)zirconium] on a layer of each inhibitor on hydroxylated monoclinic ZrO₂(-111), with 4.5 bridging OH per nm²", "what_changes": "the inhibitor", "about": "These values are gathered from the members' own records, and the series may have further members that aren't given here. A pair of members is compared in the methods that have both. The methods disagree on it if two put it in opposite orders, each by more than any stated margin, and it's otherwise too close to tell if one is within that margin. Signs are counted likewise. A percentage is null where the mean size is within the margin. Agreement between methods doesn't show that they're right.", "quantities": [{"quantity": "the whole precursor's adsorption energy on the full layer, in eV", "methods_and_checks": ["Plane-wave PAW DFT on slabs in the DFT code. Learned potentials proposed the structures, r²SCAN+rVV10 converged them, and any other method is a single point on those. Energies have no zero-point terms. Each member has the fastest of its searched reactions, by transition-state theory at 250 °C and 10 Pa, so the sort can change along the series. A product can fall back until its by-product leaves, or until a further step uses it up, which is assumed to take a second. An H atom that splits off an arriving molecule on a metal is assumed not to return. The layer is one packing in a small periodic cell, on an ideal slab, and a missing molecule repeats in every cell. A real layer has a range of gaps, and boundaries and dirt, and can spread aside to make room. A co-reactant can also change it, as by hydrolysing a silane's remaining ligands. So these numbers don't say whether a real film grows. No barrier in a layer has been checked against a measurement. Forty cases on layers were searched again, from another seed and with twice the effort. In r²SCAN+rVV10, 76 bound states moved by 0.06 eV on average (5% of the binding), and three were lower by 0.2 to 0.9 eV. 126 reactions' tops moved by 0.15 eV (13% of their mean distance from the gas's level): 12 were lower by 0.2 to 1.3 eV, and 14 higher by 0.2 to 1.0. So the fastest rate at 250 °C moved over a hundredfold on 17 of 75 faces. Both searches share their potentials and their rules for sites, and can miss the same path. These are calculated steps on ideal slabs, and no forecast of whether or where a film grows, even where the methods agree. A rule that we built on such steps called 22 of 50 published cases of selective deposition rightly (44%), where always saying “no selectivity” gets 25."], "members": [{"member": "AcOH [acetic acid]", "r²SCAN+rVV10": -1.02, "rev-vdW-DF2": -0.81, "optB88-vdW": -1.19, "HSE06-D3(BJ)": -1.07, "ωB97M-V": -1.14}, {"member": "BuSH [butanethiol]", "r²SCAN+rVV10": -1.08, "rev-vdW-DF2": -0.71, "optB88-vdW": -1.16, "HSE06-D3(BJ)": -1.08, "ωB97M-V": -1.31}, {"member": "Hacac [acetylacetone (enol)]", "r²SCAN+rVV10": -0.67, "rev-vdW-DF2": -0.55, "optB88-vdW": -0.85, "HSE06-D3(BJ)": -0.7, "ωB97M-V": -0.76}, {"member": "SiMe₂(NMe₂)₂ [bis(dimethylamino)dimethylsilane]", "r²SCAN+rVV10": -0.62, "rev-vdW-DF2": -0.54, "optB88-vdW": -0.82, "HSE06-D3(BJ)": -0.7, "ωB97M-V": -0.7}, {"member": "SiMe₃(NMe₂) [(dimethylamino)trimethylsilane]", "r²SCAN+rVV10": -0.71, "rev-vdW-DF2": -0.63, "optB88-vdW": -0.93, "HSE06-D3(BJ)": -0.8, "ωB97M-V": -0.8}, {"member": "aniline", "r²SCAN+rVV10": -0.99, "rev-vdW-DF2": -0.84, "optB88-vdW": -1.24, "HSE06-D3(BJ)": -1.13, "ωB97M-V": -1.09}], "agreement": {"margin": 0.1, "all methods": {"on_each_member's_sign": {"agree": 6, "disagree": 0}, "on_each_pair's_order": {"agree": 8, "disagree": 1, "too_close_to_tell": 6}}, "rev-vdW-DF2 against r²SCAN+rVV10": {"on_each_member's_sign": {"agree": 6, "disagree": 0}, "on_each_pair's_order": {"agree": 8, "disagree": 0, "too_close_to_tell": 7}, "mean_difference": 0.168, "mean_absolute_difference_as_percent_of_the_mean_size": 19.8, "mean_absolute_difference_in_changes_between_members_as_percent_of_their_mean_size": 51.5}, "optB88-vdW against r²SCAN+rVV10": {"on_each_member's_sign": {"agree": 6, "disagree": 0}, "on_each_pair's_order": {"agree": 9, "disagree": 0, "too_close_to_tell": 6}, "mean_difference": -0.183, "mean_absolute_difference_as_percent_of_the_mean_size": 21.6, "mean_absolute_difference_in_changes_between_members_as_percent_of_their_mean_size": 28.1}, "HSE06-D3(BJ) against r²SCAN+rVV10": {"on_each_member's_sign": {"agree": 6, "disagree": 0}, "on_each_pair's_order": {"agree": 9, "disagree": 0, "too_close_to_tell": 6}, "mean_difference": -0.065, "mean_absolute_difference_as_percent_of_the_mean_size": 7.7, "mean_absolute_difference_in_changes_between_members_as_percent_of_their_mean_size": 25.1}, "ωB97M-V against r²SCAN+rVV10": {"on_each_member's_sign": {"agree": 6, "disagree": 0}, "on_each_pair's_order": {"agree": 9, "disagree": 0, "too_close_to_tell": 6}, "mean_difference": -0.118, "mean_absolute_difference_as_percent_of_the_mean_size": 13.9, "mean_absolute_difference_in_changes_between_members_as_percent_of_their_mean_size": 23.4}}}, {"quantity": "the whole precursor's adsorption energy on the layer with one molecule missing, in eV", "methods_and_checks": ["Plane-wave PAW DFT on slabs in the DFT code. Learned potentials proposed the structures, r²SCAN+rVV10 converged them, and any other method is a single point on those. Energies have no zero-point terms. Each member has the fastest of its searched reactions, by transition-state theory at 250 °C and 10 Pa, so the sort can change along the series. A product can fall back until its by-product leaves, or until a further step uses it up, which is assumed to take a second. An H atom that splits off an arriving molecule on a metal is assumed not to return. The layer is one packing in a small periodic cell, on an ideal slab, and a missing molecule repeats in every cell. A real layer has a range of gaps, and boundaries and dirt, and can spread aside to make room. A co-reactant can also change it, as by hydrolysing a silane's remaining ligands. So these numbers don't say whether a real film grows. No barrier in a layer has been checked against a measurement. Forty cases on layers were searched again, from another seed and with twice the effort. In r²SCAN+rVV10, 76 bound states moved by 0.06 eV on average (5% of the binding), and three were lower by 0.2 to 0.9 eV. 126 reactions' tops moved by 0.15 eV (13% of their mean distance from the gas's level): 12 were lower by 0.2 to 1.3 eV, and 14 higher by 0.2 to 1.0. So the fastest rate at 250 °C moved over a hundredfold on 17 of 75 faces. Both searches share their potentials and their rules for sites, and can miss the same path. These are calculated steps on ideal slabs, and no forecast of whether or where a film grows, even where the methods agree. A rule that we built on such steps called 22 of 50 published cases of selective deposition rightly (44%), where always saying “no selectivity” gets 25."], "members": [{"member": "AcOH [acetic acid]", "r²SCAN+rVV10": -1.13, "rev-vdW-DF2": -0.83, "optB88-vdW": -1.29, "HSE06-D3(BJ)": -1.13, "ωB97M-V": -1.22}, {"member": "BuSH [butanethiol]", "note": "It binds more strongly beyond a barrier to its entry.", "r²SCAN+rVV10": -1.59, "rev-vdW-DF2": -1.17, "optB88-vdW": -1.62, "HSE06-D3(BJ)": -1.69, "ωB97M-V": -1.85}, {"member": "Hacac [acetylacetone (enol)]", "r²SCAN+rVV10": -1.09, "rev-vdW-DF2": -0.78, "optB88-vdW": -1.32, "HSE06-D3(BJ)": -1.19, "ωB97M-V": -1.2}, {"member": "SiMe₂(NMe₂)₂ [bis(dimethylamino)dimethylsilane]", "r²SCAN+rVV10": -2.08, "rev-vdW-DF2": -1.56, "optB88-vdW": -2.06, "HSE06-D3(BJ)": -2.18, "ωB97M-V": -2.36}, {"member": "SiMe₃(NMe₂) [(dimethylamino)trimethylsilane]", "r²SCAN+rVV10": -1.22, "rev-vdW-DF2": -0.73, "optB88-vdW": -1.23, "HSE06-D3(BJ)": -1.34, "ωB97M-V": -1.48}, {"member": "aniline", "r²SCAN+rVV10": -2.15, "rev-vdW-DF2": -1.59, "optB88-vdW": -2.07, "HSE06-D3(BJ)": -2.31, "ωB97M-V": -2.46}], "agreement": {"margin": 0.1, "all methods": {"on_each_member's_sign": {"agree": 6, "disagree": 0}, "on_each_pair's_order": {"agree": 11, "disagree": 0, "too_close_to_tell": 4}}, "rev-vdW-DF2 against r²SCAN+rVV10": {"on_each_member's_sign": {"agree": 6, "disagree": 0}, "on_each_pair's_order": {"agree": 11, "disagree": 0, "too_close_to_tell": 4}, "mean_difference": 0.433, "mean_absolute_difference_as_percent_of_the_mean_size": 28.1, "mean_absolute_difference_in_changes_between_members_as_percent_of_their_mean_size": 23.5}, "optB88-vdW against r²SCAN+rVV10": {"on_each_member's_sign": {"agree": 6, "disagree": 0}, "on_each_pair's_order": {"agree": 11, "disagree": 0, "too_close_to_tell": 4}, "mean_difference": -0.055, "mean_absolute_difference_as_percent_of_the_mean_size": 5.7, "mean_absolute_difference_in_changes_between_members_as_percent_of_their_mean_size": 24.8}, "HSE06-D3(BJ) against r²SCAN+rVV10": {"on_each_member's_sign": {"agree": 6, "disagree": 0}, "on_each_pair's_order": {"agree": 12, "disagree": 0, "too_close_to_tell": 3}, "mean_difference": -0.0967, "mean_absolute_difference_as_percent_of_the_mean_size": 6.3, "mean_absolute_difference_in_changes_between_members_as_percent_of_their_mean_size": 10.1}, "ωB97M-V against r²SCAN+rVV10": {"on_each_member's_sign": {"agree": 6, "disagree": 0}, "on_each_pair's_order": {"agree": 12, "disagree": 0, "too_close_to_tell": 3}, "mean_difference": -0.218, "mean_absolute_difference_as_percent_of_the_mean_size": 14.1, "mean_absolute_difference_in_changes_between_members_as_percent_of_their_mean_size": 18.9}}}, {"quantity": "the energy of the fastest reaction's top on the layer with one molecule missing, from the reactants, in eV", "methods_and_checks": ["Plane-wave PAW DFT on slabs in the DFT code. Learned potentials proposed the structures, r²SCAN+rVV10 converged them, and any other method is a single point on those. Energies have no zero-point terms. Each member has the fastest of its searched reactions, by transition-state theory at 250 °C and 10 Pa, so the sort can change along the series. A product can fall back until its by-product leaves, or until a further step uses it up, which is assumed to take a second. An H atom that splits off an arriving molecule on a metal is assumed not to return. The layer is one packing in a small periodic cell, on an ideal slab, and a missing molecule repeats in every cell. A real layer has a range of gaps, and boundaries and dirt, and can spread aside to make room. A co-reactant can also change it, as by hydrolysing a silane's remaining ligands. So these numbers don't say whether a real film grows. No barrier in a layer has been checked against a measurement. Forty cases on layers were searched again, from another seed and with twice the effort. In r²SCAN+rVV10, 76 bound states moved by 0.06 eV on average (5% of the binding), and three were lower by 0.2 to 0.9 eV. 126 reactions' tops moved by 0.15 eV (13% of their mean distance from the gas's level): 12 were lower by 0.2 to 1.3 eV, and 14 higher by 0.2 to 1.0. So the fastest rate at 250 °C moved over a hundredfold on 17 of 75 faces. Both searches share their potentials and their rules for sites, and can miss the same path. These are calculated steps on ideal slabs, and no forecast of whether or where a film grows, even where the methods agree. A rule that we built on such steps called 22 of 50 published cases of selective deposition rightly (44%), where always saying “no selectivity” gets 25."], "members": [{"member": "AcOH [acetic acid]", "note": "O–H* + Zr(NMe₂)₄ → O–Zr(NMe₂)₃* + HNMe₂.", "r²SCAN+rVV10": -1.1, "rev-vdW-DF2": -0.81, "optB88-vdW": -1.25, "HSE06-D3(BJ)": -1.1, "ωB97M-V": -1.15}, {"member": "BuSH [butanethiol]", "note": "O–H* + Zr(NMe₂)₄ → O–Zr(NMe₂)₃* + HNMe₂. Somewhere on its path other bonds changed too, or an inhibitor was pushed up.", "r²SCAN+rVV10": -1.2, "rev-vdW-DF2": -0.78, "optB88-vdW": -1.27, "HSE06-D3(BJ)": -1.29, "ωB97M-V": -1.39}, {"member": "Hacac [acetylacetone (enol)]", "note": "O–H* + Zr(NMe₂)₄ → O–Zr(NMe₂)₃* + HNMe₂.", "r²SCAN+rVV10": -0.93, "rev-vdW-DF2": -0.5, "optB88-vdW": -1.08, "HSE06-D3(BJ)": -0.87, "ωB97M-V": -1.2}, {"member": "SiMe₂(NMe₂)₂ [bis(dimethylamino)dimethylsilane]", "note": "O–H* + Zr(NMe₂)₄ → O–Zr(NMe₂)₃* + HNMe₂.", "r²SCAN+rVV10": -1.64, "rev-vdW-DF2": -1.09, "optB88-vdW": -1.55, "HSE06-D3(BJ)": -1.73, "ωB97M-V": -1.86}, {"member": "SiMe₃(NMe₂) [(dimethylamino)trimethylsilane]", "note": "O–H* + Zr(NMe₂)₄ → O–Zr(NMe₂)₃* + HNMe₂. Somewhere on its path other bonds changed too, or an inhibitor was pushed up.", "r²SCAN+rVV10": -0.72, "rev-vdW-DF2": -0.26, "optB88-vdW": -0.74, "HSE06-D3(BJ)": -0.9, "ωB97M-V": -0.95}, {"member": "aniline", "note": "O–H* + Zr(NMe₂)₄ → O–Zr(NMe₂)₃* + HNMe₂. Somewhere on its path other bonds changed too, or an inhibitor was pushed up.", "r²SCAN+rVV10": -2.12, "rev-vdW-DF2": -1.61, "optB88-vdW": -2.12, "HSE06-D3(BJ)": -2.29, "ωB97M-V": -2.37}], "agreement": {"margin": 0.1, "all methods": {"on_each_member's_sign": {"agree": 6, "disagree": 0}, "on_each_pair's_order": {"agree": 12, "disagree": 0, "too_close_to_tell": 3}}, "rev-vdW-DF2 against r²SCAN+rVV10": {"on_each_member's_sign": {"agree": 6, "disagree": 0}, "on_each_pair's_order": {"agree": 14, "disagree": 0, "too_close_to_tell": 1}, "mean_difference": 0.443, "mean_absolute_difference_as_percent_of_the_mean_size": 34.5, "mean_absolute_difference_in_changes_between_members_as_percent_of_their_mean_size": 17.3}, "optB88-vdW against r²SCAN+rVV10": {"on_each_member's_sign": {"agree": 6, "disagree": 0}, "on_each_pair's_order": {"agree": 14, "disagree": 0, "too_close_to_tell": 1}, "mean_difference": -0.05, "mean_absolute_difference_as_percent_of_the_mean_size": 6.2, "mean_absolute_difference_in_changes_between_members_as_percent_of_their_mean_size": 18.4}, "HSE06-D3(BJ) against r²SCAN+rVV10": {"on_each_member's_sign": {"agree": 6, "disagree": 0}, "on_each_pair's_order": {"agree": 13, "disagree": 0, "too_close_to_tell": 2}, "mean_difference": -0.0783, "mean_absolute_difference_as_percent_of_the_mean_size": 7.7, "mean_absolute_difference_in_changes_between_members_as_percent_of_their_mean_size": 18.5}, "ωB97M-V against r²SCAN+rVV10": {"on_each_member's_sign": {"agree": 6, "disagree": 0}, "on_each_pair's_order": {"agree": 13, "disagree": 0, "too_close_to_tell": 2}, "mean_difference": -0.202, "mean_absolute_difference_as_percent_of_the_mean_size": 15.7, "mean_absolute_difference_in_changes_between_members_as_percent_of_their_mean_size": 14.0}}}, {"quantity": "the energy of the fastest reaction's top on the full layer, from the reactants, in eV", "methods_and_checks": ["Plane-wave PAW DFT on slabs in the DFT code. Learned potentials proposed the structures, r²SCAN+rVV10 converged them, and any other method is a single point on those. Energies have no zero-point terms. Each member has the fastest of its searched reactions, by transition-state theory at 250 °C and 10 Pa, so the sort can change along the series. A product can fall back until its by-product leaves, or until a further step uses it up, which is assumed to take a second. An H atom that splits off an arriving molecule on a metal is assumed not to return. The layer is one packing in a small periodic cell, on an ideal slab, and a missing molecule repeats in every cell. A real layer has a range of gaps, and boundaries and dirt, and can spread aside to make room. A co-reactant can also change it, as by hydrolysing a silane's remaining ligands. So these numbers don't say whether a real film grows. No barrier in a layer has been checked against a measurement. Forty cases on layers were searched again, from another seed and with twice the effort. In r²SCAN+rVV10, 76 bound states moved by 0.06 eV on average (5% of the binding), and three were lower by 0.2 to 0.9 eV. 126 reactions' tops moved by 0.15 eV (13% of their mean distance from the gas's level): 12 were lower by 0.2 to 1.3 eV, and 14 higher by 0.2 to 1.0. So the fastest rate at 250 °C moved over a hundredfold on 17 of 75 faces. Both searches share their potentials and their rules for sites, and can miss the same path. These are calculated steps on ideal slabs, and no forecast of whether or where a film grows, even where the methods agree. A rule that we built on such steps called 22 of 50 published cases of selective deposition rightly (44%), where always saying “no selectivity” gets 25."], "members": [{"member": "BuSH [butanethiol]", "note": "[C₄H₉S]* + Zr(NMe₂)₄ → NMe₂* + [C₄H₉S]Zr(NMe₂)₃, where the inhibitor's group is in square brackets. It rises to its products."}, {"member": "Hacac [acetylacetone (enol)]", "note": "O–H* + Zr(NMe₂)₄ → O–Zr(NMe₂)₃* + HNMe₂. Somewhere on its path inhibitors have moved across the face, with no barrier calculated for that. Somewhere on its path other bonds changed too, or an inhibitor was pushed up.", "rev-vdW-DF2": 2.25, "optB88-vdW": 1.83, "HSE06-D3(BJ)": 2.13, "ωB97M-V": 1.89}, {"member": "SiMe₂(NMe₂)₂ [bis(dimethylamino)dimethylsilane]", "note": "O–[C₄H₁₂NSi]* + Zr(NMe₂)₄ → O–Zr(NMe₂)₃* + [C₄H₁₂NSi]NMe₂*, where the inhibitor's group is in square brackets. Its top is a constrained structure, and no saddle.", "rev-vdW-DF2": 3.54, "optB88-vdW": 3.15, "HSE06-D3(BJ)": 3.33, "ωB97M-V": 2.93}, {"member": "SiMe₃(NMe₂) [(dimethylamino)trimethylsilane]", "note": "Zr(NMe₂)₄ → Zr(NMe₂)₃* + NMe₂*. Its top is a constrained structure, and no saddle. Somewhere on its path other bonds changed too, or an inhibitor was pushed up.", "r²SCAN+rVV10": 2.67, "rev-vdW-DF2": 3.11, "optB88-vdW": 2.71, "HSE06-D3(BJ)": 2.64, "ωB97M-V": 2.44}, {"member": "aniline", "note": "O–H* + Zr(NMe₂)₄ → O–Zr(NMe₂)₃* + HNMe₂. Its top is a constrained structure, and no saddle. Somewhere on its path inhibitors have moved across the face, with no barrier calculated for that.", "r²SCAN+rVV10": -0.72, "rev-vdW-DF2": -0.43, "optB88-vdW": -0.86, "HSE06-D3(BJ)": -0.88, "ωB97M-V": -0.78}]}]}